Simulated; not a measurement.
{"material": "I4/mmm Bi₂O₂Se(101) on P4₂/mnm TiO₂(110)", "family": "junctions of semiconductors and insulators", "design": {"substrate": "TiO2", "film": "Bi2O2Se", "fit": 1}, "method": "One abrupt interface between two stoichiometric slabs in vacuum, at 0 K, with the film strained to the substrate. Indices are on the axes of each space group's standard setting. Each crystal was relaxed beforehand in r²SCAN+rVV10 in VASP. The learned potential PET-MAD ranked its faces and endings, and with D3 chose the arrangement, and but for magnetic metals and some other magnets set the film's thinning and inner displacements and each slab's far face, which DFT holds as they are. r²SCAN+rVV10 in our DFT code (PAW, 480 eV, dipole correction) relaxed up to 6 Å on each side of the interface, and the same atoms of each slab alone, for up to three pairs of endings. The values are those of the pair with the highest work of separation less the cost of its two cuts, which is the potential's less what the bare slabs gain in DFT. Band edges are those of the unstrained bulk crystals in HSE06, plus any spin–orbit shift, lined up by the atoms' potentials in each slab's middle, and followed to the interface along any field there. The spin–orbit shifts of Bi₂O₂Se are HSE06's own, on that build. They're how far the whole zone's edges move, against the mean potential, when the coupling is turned on.", "check_against_measurements": {"summary": "The valence offsets were compared with published measurements on 103 pairs, whatever face was measured, and the conduction offsets on 40, many of them derived from measured gaps. They were 0.91 and 0.93 eV off (root mean square). Half of the valence offsets were within 0.38 eV, but 19 missed by over 1 eV, and the worst by 3.9 eV. Sorted afterwards, those with a face that is said to be made neutral by a partly filled plane, or with a warning of a field, did no better than predicting no change, and those with a gap of over 6 eV were about 1.2 eV off. The work and the dipole are unchecked. About a fifth of the library was added after this comparison: most of its magnets, ordered alloys and semimetals, every crystal of over 24 atoms, and those with Pr, Nd or a noble gas.", "properties": {"valence offset": {"bar": "missed, with a mean error in a change of 0.92 eV, against a bar of 0.35 and 1.76 for predicting no change", "least_change_taken_as_resolved": "0.95 eV"}, "conduction offset": {"bar": "missed, with a mean error in a change of 0.70 eV, against a bar of 0.35 and 1.42 for predicting no change", "least_change_taken_as_resolved": "0.95 eV"}}}, "known_limit": "Our DFT code often warns that a k-mesh, which is shifted off Γ, lacks the crystal's symmetry. For 107 bulk crystals with that warning, the HSE06 gaps were within 0.1 eV of VASP's. Its effect on the slabs is untested.", "warnings": ["Nothing tests how far the two crystals would react in time, or whether this interface could be grown. Other faces, endings or oxygen contents can give very different values."], "caution": "Some of these results are doubtful; see the notes after them.", "substrate": {"formula": "TiO2", "space_group": "P4_2/mnm", "lattice_lengths_A": [4.587, 4.587, 2.957], "face": "(110)", "cells_in_the_ending": 1, "outer_planes_before_relaxing": "O, Ti₂O₂ at 1.3 Å, O at 2.5 Å", "on_the_relaxed_bare_face": "each element's outermost atom lies at a depth of 0.0 Å for O and 1.1 Å for Ti", "hse06_gap_eV": 3.37, "r2scan_rvv10_gap_without_spin_orbit_coupling_eV": 2.21, "spin_orbit_coupling_included": false, "bare_ionisation_energy_eV": 8.06, "bare_electron_affinity_eV": 4.69}, "film": {"formula": "Bi2O2Se", "space_group": "I4/mmm", "lattice_lengths_A": [3.884, 3.884, 12.224], "face": "(101)", "cells_in_the_ending": 1, "outer_planes_before_relaxing": "Bi, O at 0.4 Å, Se at 1.3 Å, O at 2.2 Å", "on_the_relaxed_bare_face": "each element's outermost atom lies at a depth of 0.0 Å for Bi, 0.2 Å for O and 1.1 Å for Se", "note": "The lattice lengths are the unstrained crystal's, and the bare levels the strained film's.", "hse06_gap_eV": 0.86, "r2scan_rvv10_gap_without_spin_orbit_coupling_eV": 0.85, "spin_orbit_coupling_included": true, "bare_ionisation_energy_eV": 4.86, "bare_electron_affinity_eV": 4.0}, "fit": "3 cells of Bi₂O₂Se(101) on 4 of TiO₂(110), with [13-1] along [1-12], in 76.7 Å² and 234 atoms; the film is strained by +1.5% and +1.2% in the plane and −1.0% along its normal", "values": {"valence_offset_eV": 2.55, "conduction_offset_eV": 0.03, "work_of_separation_J_per_m2": 0.38, "shortest_distance_across_A": 2.68, "interface_dipole_eV": -0.66, "alignment": "between types I and II, as the two conduction edges are nearly level"}, "standard_errors": {}, "definitions": {"valence_offset_eV": "The film's valence edge less the substrate's.", "conduction_offset_eV": "The film's conduction edge less the substrate's.", "work_of_separation_J_per_m2": "The energy to part the interface into two relaxed slabs, with the film still strained.", "shortest_distance_across_A": "The shortest distance between an atom of the substrate and one of the film.", "interface_dipole_eV": "How far joining raises the film's levels against the substrate's, from where a common vacuum level puts them."}, "search": ["the learned potential PET-MAD, with D3's dispersion, relaxed 32 placings, and has a work of separation of 0.61 J/m² for this one", "TiO₂ ends, before relaxing and in one cell of its face, in O, Ti₂O₂ at 1.3 Å, O at 2.5 Å", "Bi₂O₂Se ends, before relaxing and in one cell of its face, in Bi, O at 0.4 Å, Se at 1.3 Å, O at 2.2 Å"], "other_endings": [], "bonding": "shortest distance across 2.68 Å (Bi–O, the film's atom first); contacts within 1.17 times their covalent radii and 0.7 Å of both atoms' shortest: none", "structure": {"cell_A": [[5.915, 6.488, 0.0], [-5.915, 6.488, 0.0], [0.0, 0.0, 56.0]], "symbols": "O Ti Ti O O O O Ti Ti O O O O Ti Ti O O O O Ti Ti O O O O Ti Ti O O O O Ti Ti O O O O Ti Ti O O O O Ti Ti O O O O Ti Ti O O O O Ti Ti O O O O Ti Ti O O O O Ti Ti O O O O Ti Ti O O O O Ti Ti O O O O Ti Ti O O O O Ti Ti O O O O Ti Ti O O O O Ti Ti O O O O Ti Ti O O O O Ti Ti O O O O Ti Ti O O O O Ti Ti O O O O Ti Ti O O O O Ti Ti O O O Bi O Se O Bi Bi O Se O Bi Bi O Se O Bi Bi O Se O Bi Bi O Se O Bi Bi O Se O Bi Bi O Se O Bi Bi O Se O Bi Bi O Se O Bi Bi O Se O Bi Bi O Se O Bi Bi O Se O Bi Bi O Se O Bi Bi O Se O Bi Bi O Se O Bi Bi O Se O Bi Bi O Se O Bi Bi O Se O Bi", "substrate_atoms": 144, "positions_from_the_learned_potential_A": [[-2.95, 6.48, 7.33], [-2.95, 9.73, 8.79], [-1.46, 6.49, 8.39], [-1.47, 8.51, 8.46], [-1.47, 10.95, 8.46], [-2.96, 6.49, 9.87], [-2.96, 9.73, 10.58], [-2.95, 6.49, 11.72], [-1.48, 9.73, 11.94], [4.44, 5.19, 11.83], [-1.48, 7.79, 11.83], [-2.96, 9.73, 13.12], [-2.96, 6.49, 13.82], [2.96, 3.24, 15.09], [-1.48, 6.49, 15.09], [-1.48, 8.46, 15.09], [-1.48, 11.0, 15.09], [-2.96, 6.49, 16.36], [2.96, 3.24, 17.06], [-2.96, 6.49, 18.33], [-1.48, 9.73, 18.33], [4.44, 5.22, 18.33], [-1.48, 7.76, 18.33], [2.96, 3.24, 19.6], [-2.96, 6.49, 20.31], [-2.97, 9.66, 21.63], [-1.48, 6.4, 21.47], [-1.48, 8.43, 21.6], [-1.48, 11.02, 21.57], [-2.96, 6.46, 22.84], [2.96, 3.28, 23.53], [-2.97, 6.51, 24.63], [-1.51, 9.74, 24.94], [4.45, 5.29, 25.0], [-1.49, 7.74, 24.94], [2.95, 3.29, 26.06], [-5.9, 6.48, 7.33], [0.0, 3.24, 8.79], [-4.42, 6.49, 8.39], [1.48, 2.03, 8.46], [1.48, 4.46, 8.46], [0.0, 0.0, 9.87], [0.0, 3.24, 10.58], [-5.9, 6.49, 11.72], [1.48, 3.24, 11.94], [1.48, 5.19, 11.83], [-4.44, 7.79, 11.83], [0.0, 3.24, 13.12], [0.0, 0.0, 13.82], [0.0, 3.24, 15.09], [-4.44, 6.49, 15.09], [1.48, 1.97, 15.09], [1.48, 4.51, 15.09], [0.0, 0.0, 16.36], [0.0, 3.24, 17.06], [0.0, 0.0, 18.33], [1.48, 3.24, 18.33], [1.48, 5.22, 18.33], [-4.44, 7.76, 18.33], [0.0, 3.24, 19.6], [0.0, 0.0, 20.31], [-0.01, 3.17, 21.61], [-4.44, 6.39, 21.46], [1.48, 1.95, 21.6], [1.48, 4.53, 21.57], [-0.0, 12.95, 22.83], [0.0, 3.29, 23.53], [-0.0, 0.02, 24.62], [1.45, 3.25, 24.93], [1.48, 5.3, 25.04], [-4.45, 7.74, 24.93], [-0.01, 3.3, 26.06], [0.01, 6.48, 7.33], [0.0, 9.73, 8.79], [1.5, 6.49, 8.39], [1.48, 8.51, 8.46], [1.48, 10.95, 8.46], [0.0, 6.49, 9.87], [0.0, 9.73, 10.58], [0.01, 6.49, 11.72], [1.48, 9.73, 11.94], [-4.44, 5.19, 11.83], [1.48, 7.79, 11.83], [0.0, 9.73, 13.12], [0.0, 6.49, 13.82], [-0.0, 9.73, 15.09], [1.48, 6.49, 15.09], [1.48, 8.46, 15.09], [1.48, 11.0, 15.09], [0.0, 6.49, 16.36], [-0.0, 9.73, 17.06], [0.0, 6.49, 18.33], [1.48, 9.73, 18.33], [-4.44, 5.22, 18.33], [1.48, 7.76, 18.33], [-0.0, 9.73, 19.6], [0.0, 6.49, 20.31], [-0.01, 9.66, 21.64], [1.48, 6.4, 21.48], [1.48, 8.43, 21.6], [1.48, 11.02, 21.57], [-0.0, 6.46, 22.86], [-0.0, 9.76, 23.53], [-0.01, 6.51, 24.66], [1.48, 9.74, 24.95], [-4.45, 5.29, 25.01], [1.48, 7.73, 24.93], [-0.01, 9.72, 26.05], [2.97, 6.48, 7.33], [-2.95, 3.24, 8.79], [4.45, 6.49, 8.39], [-1.47, 2.03, 8.46], [-1.47, 4.46, 8.46], [2.96, 6.49, 9.87], [2.96, 9.73, 10.58], [2.97, 6.49, 11.72], [-1.48, 3.24, 11.94], [-1.48, 5.19, 11.83], [4.44, 7.79, 11.83], [2.96, 9.73, 13.12], [2.96, 6.49, 13.82], [-2.96, 3.24, 15.09], [4.44, 6.49, 15.09], [-1.48, 1.97, 15.09], [-1.48, 4.51, 15.09], [2.96, 6.49, 16.36], [-2.96, 3.24, 17.06], [2.96, 6.49, 18.33], [-1.48, 3.24, 18.33], [-1.48, 5.22, 18.33], [4.44, 7.76, 18.33], [-2.96, 3.24, 19.6], [2.96, 6.49, 20.31], [2.95, 9.66, 21.63], [4.43, 6.39, 21.47], [-1.48, 1.94, 21.6], [-1.48, 4.53, 21.57], [2.96, 6.46, 22.85], [-2.96, 3.29, 23.53], [2.96, 6.51, 24.65], [-1.48, 3.25, 24.93], [-1.5, 5.3, 25.03], [4.44, 7.74, 24.92], [-2.96, 3.26, 26.05], [1.59, 7.99, 48.67], [3.73, 6.75, 48.49], [1.85, 3.45, 47.58], [1.75, 7.11, 46.69], [3.68, 5.93, 46.48], [1.73, 8.89, 45.14], [3.72, 7.62, 44.85], [1.75, 4.62, 43.93], [1.75, 8.14, 43.01], [3.72, 6.94, 42.63], [-2.19, 9.94, 41.58], [3.72, 8.76, 41.19], [1.75, 5.81, 40.27], [1.75, 9.33, 39.35], [3.72, 8.13, 38.97], [3.73, 4.65, 37.91], [1.75, 3.46, 37.53], [1.75, 7.0, 36.6], [-2.19, 10.52, 35.68], [-2.19, 2.83, 35.3], [3.73, 5.84, 34.25], [1.75, 4.65, 33.86], [1.71, 8.19, 33.03], [3.71, 5.17, 32.05], [1.83, 3.88, 31.74], [3.73, 6.8, 30.28], [1.73, 5.61, 30.19], [1.67, 9.31, 29.35], [3.6, 6.0, 28.29], [1.85, 4.67, 28.17], [-0.38, 1.5, 48.67], [-4.16, 6.75, 48.49], [-0.12, 9.94, 47.58], [-0.22, 0.62, 46.69], [-4.21, 5.93, 46.48], [-0.24, 2.41, 45.14], [-4.16, 7.62, 44.85], [-0.22, 11.11, 43.93], [-0.22, 1.65, 43.01], [-4.16, 6.94, 42.63], [1.75, 9.94, 41.58], [1.75, 2.27, 41.19], [-0.22, 12.3, 40.27], [-0.22, 2.84, 39.35], [-4.16, 8.13, 38.97], [-4.16, 4.65, 37.91], [-0.22, 9.95, 37.53], [-0.22, 0.51, 36.6], [1.75, 10.52, 35.68], [1.75, 2.83, 35.3], [-4.16, 5.84, 34.25], [-0.22, 11.14, 33.86], [-0.26, 1.71, 33.05], [-4.19, 5.2, 32.03], [-0.17, 10.39, 31.73], [-4.12, 6.79, 30.33], [-0.24, 12.16, 30.17], [-0.33, 2.79, 29.45], [-4.13, 5.93, 28.34], [-0.08, 11.14, 28.18], [-2.36, 7.99, 48.67], [-0.22, 6.75, 48.49], [-2.09, 3.45, 47.58], [-2.19, 7.11, 46.69], [-0.26, 5.93, 46.48], [-2.22, 8.89, 45.14], [-0.22, 7.62, 44.85], [-2.2, 4.62, 43.93], [-2.19, 8.14, 43.01], [-0.22, 6.94, 42.63], [-0.22, 3.46, 41.58], [-0.22, 8.76, 41.19], [-2.2, 5.81, 40.27], [-2.19, 9.33, 39.35], [-0.22, 8.13, 38.97], [-0.22, 4.65, 37.91], [-2.19, 3.46, 37.53], [-2.2, 7.0, 36.6], [-0.22, 4.03, 35.68], [-0.22, 9.32, 35.3], [-0.22, 5.84, 34.25], [-2.19, 4.65, 33.86], [-2.23, 8.19, 33.05], [-0.23, 5.17, 32.06], [-2.09, 3.87, 31.74], [-0.18, 6.81, 30.33], [-2.16, 5.64, 30.19], [-2.23, 9.32, 29.42], [-0.2, 5.99, 28.32], [-2.05, 4.69, 28.18]], "relaxed_positions_A": [[-2.95, 6.48, 7.33], [-2.95, 9.73, 8.79], [-1.46, 6.49, 8.39], [-1.47, 8.51, 8.46], [-1.47, 10.95, 8.46], [-2.96, 6.49, 9.87], [-2.96, 9.73, 10.58], [-2.95, 6.49, 11.72], [-1.48, 9.73, 11.94], [4.44, 5.19, 11.83], [-1.48, 7.79, 11.83], [-2.96, 9.73, 13.12], [-2.96, 6.49, 13.82], [2.96, 3.24, 15.09], [-1.48, 6.49, 15.09], [-1.48, 8.46, 15.09], [-1.48, 11.0, 15.09], [-2.96, 6.49, 16.36], [2.96, 3.24, 17.06], [-2.96, 6.49, 18.33], [-1.48, 9.73, 18.33], [4.44, 5.22, 18.33], [-1.48, 7.76, 18.33], [2.96, 3.24, 19.6], [-2.96, 6.49, 20.31], [-2.96, 9.71, 21.65], [-1.47, 6.47, 21.51], [-1.48, 8.43, 21.59], [-1.48, 11.02, 21.58], [-2.96, 6.48, 22.87], [2.96, 3.26, 23.54], [-2.96, 6.5, 24.67], [-1.49, 9.73, 24.97], [4.44, 5.28, 25.0], [-1.49, 7.72, 24.96], [2.95, 3.27, 26.06], [-5.9, 6.48, 7.33], [0.0, 3.24, 8.79], [-4.42, 6.49, 8.39], [1.48, 2.03, 8.46], [1.48, 4.46, 8.46], [0.0, 0.0, 9.87], [0.0, 3.24, 10.58], [-5.9, 6.49, 11.72], [1.48, 3.24, 11.94], [1.48, 5.19, 11.83], [-4.44, 7.79, 11.83], [0.0, 3.24, 13.12], [0.0, 0.0, 13.82], [0.0, 3.24, 15.09], [-4.44, 6.49, 15.09], [1.48, 1.97, 15.09], [1.48, 4.51, 15.09], [0.0, 0.0, 16.36], [0.0, 3.24, 17.06], [0.0, 0.0, 18.33], [1.48, 3.24, 18.33], [1.48, 5.22, 18.33], [-4.44, 7.76, 18.33], [0.0, 3.24, 19.6], [0.0, 0.0, 20.31], [0.0, 3.23, 21.64], [-4.43, 6.46, 21.5], [1.48, 1.95, 21.59], [1.48, 4.54, 21.58], [0.0, 12.96, 22.86], [0.0, 3.26, 23.53], [0.0, 0.0, 24.66], [1.47, 3.23, 24.96], [1.48, 5.29, 25.01], [-4.44, 7.72, 24.96], [0.0, 3.29, 26.06], [0.01, 6.48, 7.33], [0.0, 9.73, 8.79], [1.5, 6.49, 8.39], [1.48, 8.51, 8.46], [1.48, 10.95, 8.46], [0.0, 6.49, 9.87], [0.0, 9.73, 10.58], [0.01, 6.49, 11.72], [1.48, 9.73, 11.94], [-4.44, 5.19, 11.83], [1.48, 7.79, 11.83], [0.0, 9.73, 13.12], [0.0, 6.49, 13.82], [0.0, 9.73, 15.09], [1.48, 6.49, 15.09], [1.48, 8.46, 15.09], [1.48, 11.0, 15.09], [0.0, 6.49, 16.36], [0.0, 9.73, 17.06], [0.0, 6.49, 18.33], [1.48, 9.73, 18.33], [-4.44, 5.22, 18.33], [1.48, 7.76, 18.33], [0.0, 9.73, 19.6], [0.0, 6.49, 20.31], [0.0, 9.72, 21.67], [1.48, 6.47, 21.51], [1.48, 8.43, 21.59], [1.48, 11.02, 21.58], [-0.0, 6.48, 22.88], [-0.0, 9.74, 23.54], [-0.0, 6.5, 24.69], [1.49, 9.73, 24.98], [-4.44, 5.28, 25.01], [1.48, 7.72, 24.96], [-0.0, 9.72, 26.06], [2.97, 6.48, 7.33], [-2.95, 3.24, 8.79], [4.45, 6.49, 8.39], [-1.47, 2.03, 8.46], [-1.47, 4.46, 8.46], [2.96, 6.49, 9.87], [2.96, 9.73, 10.58], [2.97, 6.49, 11.72], [-1.48, 3.24, 11.94], [-1.48, 5.19, 11.83], [4.44, 7.79, 11.83], [2.96, 9.73, 13.12], [2.96, 6.49, 13.82], [-2.96, 3.24, 15.09], [4.44, 6.49, 15.09], [-1.48, 1.97, 15.09], [-1.48, 4.51, 15.09], [2.96, 6.49, 16.36], [-2.96, 3.24, 17.06], [2.96, 6.49, 18.33], [-1.48, 3.24, 18.33], [-1.48, 5.22, 18.33], [4.44, 7.76, 18.33], [-2.96, 3.24, 19.6], [2.96, 6.49, 20.31], [2.96, 9.72, 21.66], [4.43, 6.46, 21.5], [-1.48, 1.95, 21.59], [-1.48, 4.54, 21.58], [2.96, 6.48, 22.88], [-2.96, 3.26, 23.54], [2.96, 6.5, 24.68], [-1.46, 3.23, 24.96], [-1.49, 5.28, 25.01], [4.45, 7.72, 24.96], [-2.95, 3.25, 26.06], [1.59, 8.0, 48.76], [3.73, 6.76, 48.58], [1.86, 3.47, 47.67], [1.75, 7.12, 46.79], [3.69, 5.94, 46.58], [1.73, 8.91, 45.23], [3.73, 7.63, 44.94], [1.75, 4.63, 44.03], [1.75, 8.15, 43.1], [3.73, 6.95, 42.72], [-2.19, 9.96, 41.67], [3.73, 8.77, 41.29], [1.75, 5.82, 40.36], [1.75, 9.34, 39.44], [3.73, 8.14, 39.06], [3.73, 4.66, 38.0], [1.76, 3.47, 37.62], [1.75, 7.01, 36.7], [-2.19, 10.53, 35.77], [-2.19, 2.84, 35.39], [3.73, 5.85, 34.34], [1.76, 4.66, 33.96], [1.73, 8.22, 33.09], [3.72, 5.19, 32.12], [1.78, 3.92, 31.84], [3.73, 6.84, 30.4], [1.74, 5.66, 30.27], [1.69, 9.36, 29.39], [3.65, 6.03, 28.4], [1.83, 4.72, 28.28], [-0.38, 1.52, 48.76], [-4.16, 6.76, 48.58], [-0.12, 9.95, 47.67], [-0.22, 0.63, 46.79], [-4.2, 5.94, 46.58], [-0.24, 2.42, 45.23], [-4.16, 7.63, 44.94], [-0.22, 11.12, 44.03], [-0.22, 1.66, 43.1], [-4.16, 6.95, 42.72], [1.76, 9.96, 41.67], [1.76, 2.28, 41.29], [-0.22, 12.31, 40.36], [-0.22, 2.85, 39.44], [-4.16, 8.14, 39.06], [-4.16, 4.66, 38.0], [-0.22, 9.96, 37.62], [-0.22, 0.53, 36.7], [1.75, 10.53, 35.77], [1.76, 2.84, 35.39], [-4.16, 5.85, 34.34], [-0.22, 11.15, 33.96], [-0.24, 1.73, 33.1], [-4.17, 5.21, 32.11], [-0.2, 10.41, 31.83], [-4.13, 6.83, 30.43], [-0.23, 12.2, 30.26], [-0.29, 2.83, 29.46], [-4.13, 6.01, 28.43], [-0.13, 11.22, 28.28], [-2.35, 8.0, 48.76], [-0.21, 6.76, 48.58], [-2.09, 3.47, 47.67], [-2.19, 7.12, 46.79], [-0.26, 5.94, 46.58], [-2.21, 8.91, 45.23], [-0.22, 7.63, 44.94], [-2.19, 4.63, 44.03], [-2.19, 8.15, 43.1], [-0.21, 6.95, 42.72], [-0.21, 3.47, 41.67], [-0.22, 8.77, 41.29], [-2.19, 5.82, 40.36], [-2.19, 9.34, 39.44], [-0.21, 8.14, 39.06], [-0.21, 4.66, 38.0], [-2.19, 3.47, 37.62], [-2.19, 7.01, 36.7], [-0.22, 4.04, 35.77], [-0.21, 9.33, 35.39], [-0.21, 5.85, 34.34], [-2.19, 4.66, 33.96], [-2.2, 8.22, 33.1], [-0.22, 5.19, 32.13], [-2.13, 3.91, 31.84], [-0.19, 6.84, 30.4], [-2.17, 5.68, 30.26], [-2.19, 9.36, 29.42], [-0.21, 6.02, 28.4], [-2.1, 4.73, 28.28]], "largest_force_eV_per_A": 0.059}, "notes_on_the_results": {"warnings": ["The slab of TiO₂ carries a field, by which its levels are put 0.13 eV lower at the interface than in its middle. The values are less sure for that.", "The comparison with measurements had no search of the whole zone, and took every spin–orbit shift from r²SCAN, so it doesn't test how the edges of Bi₂O₂Se are found here."]}, "run_times": ["structure search with the learned potential PET-MAD and D3 (234 atoms): 480 s on 16 vCPUs (Intel Xeon).", "r²SCAN+rVV10 potentials and edges of a bulk crystal in our DFT code, 2 runs (5 to 6 atoms): 4 to 5 s each on 16 vCPUs (AMD EPYC).", "HSE06 band edges of a bulk crystal in our DFT code, 2 runs (5 to 6 atoms): 6 s each on 16 vCPUs (AMD EPYC).", "r²SCAN+rVV10 relaxation of a slab in our DFT code, 3 runs (90 to 234 atoms): 80 to 1,061 s each on 16 vCPUs (AMD EPYC).", "r²SCAN+rVV10 single point of a slab in our DFT code (234 atoms): 442 s on 60 vCPUs (Intel Xeon).", "r²SCAN+rVV10 single point of a slab in our DFT code, 2 runs (90 to 144 atoms): 131 to 147 s each on 16 vCPUs (AMD EPYC).", "HSE06 band edges of TiO₂, at listed points and over the zone, in our DFT code (6 atoms): 10 s on 16 vCPUs (AMD EPYC).", "HSE06 band edges of Bi₂O₂Se, at listed points and over the zone, in our DFT code (5 atoms): 14 s on 16 vCPUs (AMD EPYC).", "HSE06 band edges of Bi₂O₂Se over the zone, without and with spin–orbit coupling, each started from r²SCAN, in our DFT code (5 atoms): 34 s on 16 vCPUs (Intel Xeon)."]}